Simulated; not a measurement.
{"material": "R-3m NaYS₂(0001) on R-3m KErTe₂(0001)", "family": "junctions of semiconductors and insulators", "design": {"substrate": "KErTe2", "film": "NaYS2", "fit": 1}, "method": "One abrupt interface between two stoichiometric slabs in vacuum, at 0 K, with the film strained to the substrate. Each crystal was relaxed beforehand in r²SCAN+rVV10 in VASP. The learned potential PET-MAD ranked its faces and endings, and with D3 chose the arrangement, and but for a ferromagnet set the film's thinning and inner displacements and each slab's far face, which DFT holds as they are. r²SCAN+rVV10 in our DFT code (PAW, 480 eV, dipole correction) relaxed up to 6 Å on each side of the interface, and the same atoms of each slab alone, for up to three pairs of endings. The values are those of the pair with the highest work of separation less what its two cuts cost in the potential. Band edges are those of the unstrained bulk crystals in HSE06, plus any spin–orbit shift from r²SCAN in VASP, lined up by the atoms' potentials in each slab's middle, and followed to the interface along any field there.", "check_against_measurements": {"summary": "The valence offsets were compared with published measurements on 103 pairs, whatever face was measured, and the conduction offsets on 40, many of them derived from measured gaps. They were 0.91 and 0.93 eV off (root mean square). Half of the valence offsets were within 0.38 eV, but 19 missed by over 1 eV, and the worst by 3.9 eV. Sorted afterwards, those with a face that is said to be made neutral by a partly filled plane, or with a warning of a field, did no better than predicting no change, and those with a gap of over 6 eV were about 1.2 eV off. The work and the dipole are unchecked. About a fifth of the library was added after this comparison: most of its magnets, ordered alloys and semimetals, every crystal of over 24 atoms, and those with Pr, Nd or a noble gas.", "properties": {"valence offset": {"bar": "missed, with a mean error in a change of 0.92 eV, against a bar of 0.35 and 1.76 for predicting no change", "least_change_taken_as_resolved": "0.95 eV"}, "conduction offset": {"bar": "missed, with a mean error in a change of 0.70 eV, against a bar of 0.35 and 1.42 for predicting no change", "least_change_taken_as_resolved": "0.95 eV"}}}, "known_limit": "Where our DFT code holds a lanthanide's 4f shell in the core, it uses pslibrary's PAW files with an added f projector. That projector was set by agreement with VASP, so a repeat in VASP isn't wholly independent. Our DFT code often warns that a k-mesh, which is shifted off Γ, lacks the crystal's symmetry. For 107 bulk crystals with that warning, the HSE06 gaps were within 0.1 eV of VASP's. Its effect on the slabs is untested.", "warnings": ["KErTe₂'s bare levels, and so the dipole, are those of its partly filled plane, and may be far from a real surface's.", "NaYS₂'s bare levels, and so the dipole, are those of its partly filled plane, and may be far from a real surface's.", "The 4f electrons of Er are held in the core, as for a trivalent atom.", "Nothing tests whether the two crystals would react, or whether this interface could be grown. Other faces, endings or oxygen contents can give very different values."], "caution": "Some of these results are doubtful; see the notes after them.", "substrate": {"formula": "KErTe2", "space_group": "R-3m", "lattice_lengths_A": [4.428, 4.428, 24.321], "face": "(0001)", "cells_in_the_ending": 2, "outer_planes_before_relaxing": "K, Te₂ at 2.4 Å", "hse06_gap_eV": 1.65, "spin_orbit_coupling_included": true, "bare_ionisation_energy_eV": 1.64, "bare_electron_affinity_eV": -0.0}, "film": {"formula": "NaYS2", "space_group": "R-3m", "lattice_lengths_A": [3.959, 3.959, 19.667], "face": "(0001)", "cells_in_the_ending": 2, "outer_planes_before_relaxing": "Na, S₂ at 1.8 Å", "hse06_gap_eV": 3.18, "spin_orbit_coupling_included": true, "bare_ionisation_energy_eV": 3.41, "bare_electron_affinity_eV": 0.23}, "fit": "8 cells of NaYS₂(0001) on 6 of KErTe₂(0001), with [1-210] along [1-100], in 101.9 Å² and 168 atoms; the film is strained by −3.1% and −3.1% in the plane and +2.3% along its normal", "values": {"valence_offset_eV": -1.59, "conduction_offset_eV": -0.05, "work_of_separation_J_per_m2": 0.9, "shortest_distance_across_A": 3.0, "interface_dipole_eV": 0.18, "alignment": "between types I and II, as the two conduction edges are nearly level"}, "standard_errors": {}, "definitions": {"valence_offset_eV": "The film's valence edge less the substrate's.", "conduction_offset_eV": "The film's conduction edge less the substrate's.", "work_of_separation_J_per_m2": "The energy to part the interface into two relaxed slabs, with the film still strained.", "shortest_distance_across_A": "The shortest distance between an atom of the substrate and one of the film.", "interface_dipole_eV": "How far joining raises the film's levels against the substrate's, from where a common vacuum level puts them."}, "search": ["the learned potential PET-MAD, with D3's dispersion, relaxed 32 placings, and has a work of separation of 0.99 J/m² for this one", "KErTe₂(0001) is made neutral by a partly filled outer plane, and ends, before relaxing and in 2 cells of its face, in K, Te₂ at 2.4 Å", "NaYS₂(0001) is made neutral by a partly filled outer plane, and ends, before relaxing and in 2 cells of its face, in Na, S₂ at 1.8 Å", "the potential has no spin, and was given Y in place of Er"], "other_endings": [], "bonding": "shortest distance across 3.00 Å (S–K, the film's atom first); contacts within 1.17 times their covalent radii and 0.7 Å of both atoms' shortest: S–K 8.8 per nm² at 3.00–3.33 Å, Na–Te 3.9 per nm² at 3.03–3.05 Å, Na–K 2.0 per nm² at 3.71–3.74 Å", "structure": {"cell_A": [[-6.643, -3.835, 0.0], [6.643, -11.506, 0.0], [0.0, 0.0, 57.6]], "symbols": "K Te Te Er Er Te Te K K Te Te Er Er Te Te K K Te Te Er Er Te Te K K Te Te Er Er Te Te K K Te Te Er Er Te Te K K Te Te Er Er Te Te K K Te Te Er Er Te Te K K Te Te Er Er Te Te K K Te Te Er Er Te Te K Na S S Y Y S S Na Na S S Y Y S S Na Na S S Y Y S S Na Na S S Y Y S S Na Na S S Y Y S S Na Na S S Y Y S S Na Na S S Y Y S S Na Na S S Y Y S S Na Na S S Y Y S S Na Na S S Y Y S S Na Na S S Y Y S S Na Na S S Y Y S S Na", "substrate_atoms": 72, "positions_from_the_learned_potential_A": [[-0.01, -7.68, 6.71], [-2.25, -8.97, 8.71], [2.25, -8.93, 8.71], [2.23, -6.39, 10.45], [-0.02, -10.24, 10.44], [0.0, -7.67, 12.17], [-2.21, -11.51, 12.17], [2.21, -8.95, 14.53], [-2.21, -8.95, 14.53], [-0.0, -10.23, 16.88], [2.21, -6.39, 16.88], [4.43, -7.67, 18.58], [-0.0, -7.67, 18.58], [2.21, -8.95, 20.28], [-2.21, -8.95, 20.28], [2.21, -6.39, 22.63], [-0.0, -10.23, 22.63], [-0.0, -7.67, 24.99], [4.43, -7.67, 24.99], [-2.21, -8.94, 26.76], [2.21, -8.9, 26.71], [2.23, -6.33, 28.43], [0.04, -10.23, 28.49], [2.15, -8.52, 30.83], [-2.23, -3.85, 6.71], [-4.46, -5.13, 8.71], [0.04, -5.1, 8.71], [0.01, -2.55, 10.45], [-2.23, -6.4, 10.44], [-2.21, -3.84, 12.17], [-4.43, -7.67, 12.17], [-0.0, -5.11, 14.53], [-4.43, -5.11, 14.53], [-2.21, -6.39, 16.88], [-0.0, -2.56, 16.88], [2.21, -3.84, 18.58], [-2.21, -3.84, 18.58], [0.0, -5.11, 20.28], [-4.43, -5.11, 20.28], [-0.0, -2.56, 22.63], [-2.21, -6.39, 22.63], [-2.21, -3.84, 24.99], [2.21, -3.84, 24.99], [-4.42, -5.15, 26.67], [0.0, -5.11, 26.76], [-0.01, -2.52, 28.45], [-2.21, -6.38, 28.45], [-4.41, -5.0, 30.76], [2.2, -11.52, 6.71], [-0.03, -12.81, 8.71], [-2.18, -1.26, 8.71], [4.44, -10.22, 10.45], [-4.45, -2.57, 10.44], [2.21, -11.51, 12.17], [0.0, -15.34, 12.17], [4.43, -12.78, 14.53], [-0.0, -12.78, 14.53], [2.21, -14.06, 16.88], [4.43, -10.23, 16.88], [6.64, -11.51, 18.58], [2.21, -11.51, 18.58], [4.43, -12.78, 20.28], [0.0, -12.78, 20.28], [4.43, -10.23, 22.63], [2.21, -14.06, 22.63], [2.21, -11.51, 24.99], [6.64, -11.51, 24.99], [-0.01, -12.79, 26.73], [-2.21, -1.29, 26.72], [4.39, -10.21, 28.49], [-4.44, -2.63, 28.35], [2.22, -12.08, 30.76], [5.49, -10.45, 50.89], [3.29, -10.45, 49.46], [-0.02, -12.37, 49.5], [1.1, -14.29, 47.93], [4.39, -8.54, 47.9], [5.53, -10.45, 46.36], [2.18, -12.37, 46.35], [-0.02, -12.37, 44.56], [3.3, -10.45, 44.56], [4.41, -8.53, 42.77], [1.09, -14.29, 42.77], [2.2, -12.37, 41.21], [5.52, -10.45, 41.21], [-0.02, -12.37, 39.64], [3.3, -10.45, 39.64], [1.09, -14.29, 37.86], [4.41, -8.53, 37.86], [5.51, -10.45, 36.04], [2.21, -12.37, 36.03], [3.3, -10.45, 34.48], [-0.01, -12.38, 34.5], [1.12, -14.28, 32.89], [4.43, -8.55, 32.89], [5.63, -10.46, 31.25], [-1.15, -2.78, 50.89], [-3.35, -2.78, 49.46], [-0.02, -0.86, 49.5], [1.1, -2.78, 47.93], [4.39, -12.37, 47.9], [-1.11, -2.78, 46.36], [-4.46, -4.7, 46.35], [-0.02, -0.86, 44.56], [-3.34, -2.78, 44.56], [4.41, -12.37, 42.77], [1.09, -2.78, 42.77], [-4.45, -4.7, 41.21], [-1.13, -2.78, 41.21], [-0.02, -0.87, 39.64], [-3.34, -2.78, 39.64], [1.09, -2.78, 37.86], [4.41, -12.37, 37.86], [-1.14, -2.77, 36.05], [-4.43, -4.68, 36.04], [-3.33, -2.78, 34.47], [0.0, -0.87, 34.49], [1.07, -2.81, 32.98], [4.44, -12.37, 32.87], [-1.08, -2.88, 31.26], [-1.15, -6.62, 50.89], [-3.35, -6.62, 49.46], [-0.02, -4.7, 49.5], [1.1, -6.62, 47.93], [-2.25, -4.7, 47.9], [-1.11, -6.62, 46.36], [2.18, -4.7, 46.35], [-0.02, -4.7, 44.56], [-3.34, -6.62, 44.56], [-2.23, -4.7, 42.77], [1.09, -6.62, 42.77], [2.2, -4.7, 41.21], [-1.13, -6.62, 41.21], [-0.02, -4.7, 39.64], [-3.34, -6.62, 39.64], [1.09, -6.62, 37.86], [-2.23, -4.7, 37.86], [-1.15, -6.61, 36.08], [2.21, -4.71, 36.07], [-3.35, -6.63, 34.49], [-0.0, -4.71, 34.52], [1.08, -6.62, 32.97], [-2.22, -4.72, 32.92], [-1.04, -6.63, 31.25], [-1.15, -10.45, 50.89], [3.29, -6.62, 49.46], [-0.02, -8.53, 49.5], [1.1, -10.45, 47.93], [-2.25, -8.54, 47.9], [-1.11, -10.45, 46.36], [2.18, -8.54, 46.35], [-0.02, -8.53, 44.56], [3.3, -6.62, 44.56], [-2.23, -8.53, 42.77], [1.09, -10.45, 42.77], [2.2, -8.53, 41.21], [-1.13, -10.45, 41.21], [-0.02, -8.54, 39.64], [3.3, -6.62, 39.64], [1.09, -10.45, 37.86], [-2.23, -8.53, 37.86], [-1.13, -10.47, 36.06], [2.22, -8.54, 36.05], [3.3, -6.61, 34.48], [-0.03, -8.52, 34.53], [1.04, -10.43, 32.95], [-2.23, -8.52, 32.94], [-1.36, -10.38, 31.19]], "relaxed_positions_A": [[-0.01, -7.68, 6.71], [-2.25, -8.97, 8.71], [2.25, -8.93, 8.71], [2.23, -6.39, 10.45], [-0.02, -10.24, 10.44], [0.0, -7.67, 12.17], [-2.21, -11.51, 12.17], [2.21, -8.95, 14.53], [-2.21, -8.95, 14.53], [0.0, -10.23, 16.88], [2.21, -6.39, 16.88], [4.43, -7.67, 18.58], [0.0, -7.67, 18.58], [2.21, -8.95, 20.28], [-2.21, -8.95, 20.28], [2.21, -6.39, 22.63], [0.0, -10.23, 22.63], [0.0, -7.67, 24.99], [4.43, -7.67, 24.99], [-2.21, -8.94, 26.72], [2.21, -8.9, 26.68], [2.23, -6.33, 28.38], [0.04, -10.23, 28.44], [2.14, -8.54, 30.77], [-2.23, -3.85, 6.71], [-4.46, -5.13, 8.71], [0.04, -5.1, 8.71], [0.01, -2.55, 10.45], [-2.23, -6.4, 10.44], [-2.21, -3.84, 12.17], [-4.43, -7.67, 12.17], [0.0, -5.11, 14.53], [-4.43, -5.11, 14.53], [-2.21, -6.39, 16.88], [0.0, -2.56, 16.88], [2.21, -3.84, 18.58], [-2.21, -3.84, 18.58], [0.0, -5.11, 20.28], [-4.43, -5.11, 20.28], [0.0, -2.56, 22.63], [-2.21, -6.39, 22.63], [-2.21, -3.84, 24.99], [2.21, -3.84, 24.99], [-4.42, -5.15, 26.64], [0.0, -5.11, 26.72], [-0.01, -2.53, 28.39], [-2.21, -6.39, 28.4], [-4.41, -5.03, 30.71], [2.2, -11.52, 6.71], [-0.03, -12.81, 8.71], [-2.18, -1.26, 8.71], [4.44, -10.22, 10.45], [-4.45, -2.57, 10.44], [2.21, -11.51, 12.17], [0.0, -15.34, 12.17], [4.43, -12.78, 14.53], [0.0, -12.78, 14.53], [2.21, -14.06, 16.88], [4.43, -10.23, 16.88], [6.64, -11.51, 18.58], [2.21, -11.51, 18.58], [4.43, -12.78, 20.28], [0.0, -12.78, 20.28], [4.43, -10.23, 22.63], [2.21, -14.06, 22.63], [2.21, -11.51, 24.99], [6.64, -11.51, 24.99], [-0.0, -12.79, 26.69], [-2.21, -1.29, 26.69], [4.4, -10.22, 28.44], [-4.43, -2.64, 28.3], [2.22, -12.07, 30.72], [5.49, -10.45, 50.88], [3.3, -10.45, 49.44], [-0.02, -12.37, 49.48], [1.11, -14.29, 47.91], [4.39, -8.54, 47.88], [5.53, -10.45, 46.34], [2.18, -12.37, 46.33], [-0.02, -12.37, 44.54], [3.3, -10.45, 44.54], [4.41, -8.53, 42.76], [1.09, -14.29, 42.76], [2.2, -12.37, 41.19], [5.52, -10.45, 41.19], [-0.02, -12.37, 39.63], [3.3, -10.45, 39.63], [1.09, -14.29, 37.84], [4.41, -8.53, 37.84], [5.51, -10.45, 36.03], [2.21, -12.37, 36.02], [3.29, -10.45, 34.46], [-0.01, -12.37, 34.48], [1.11, -14.28, 32.88], [4.42, -8.54, 32.87], [5.64, -10.46, 31.19], [-1.15, -2.78, 50.88], [-3.35, -2.78, 49.44], [-0.02, -0.86, 49.48], [1.11, -2.78, 47.91], [4.39, -12.37, 47.88], [-1.11, -2.78, 46.34], [-4.46, -4.7, 46.33], [-0.02, -0.86, 44.54], [-3.34, -2.78, 44.54], [4.41, -12.37, 42.76], [1.09, -2.78, 42.76], [-4.45, -4.7, 41.19], [-1.12, -2.78, 41.19], [-0.02, -0.87, 39.63], [-3.34, -2.78, 39.63], [1.09, -2.78, 37.84], [4.41, -12.37, 37.84], [-1.14, -2.77, 36.04], [-4.44, -4.68, 36.03], [-3.33, -2.78, 34.45], [-0.0, -0.87, 34.48], [1.07, -2.81, 32.97], [4.44, -12.36, 32.87], [-1.08, -2.88, 31.21], [-1.15, -6.62, 50.88], [-3.35, -6.62, 49.44], [-0.02, -4.7, 49.48], [1.11, -6.62, 47.91], [-2.25, -4.7, 47.88], [-1.11, -6.62, 46.34], [2.18, -4.7, 46.33], [-0.02, -4.7, 44.54], [-3.34, -6.62, 44.54], [-2.23, -4.7, 42.76], [1.09, -6.62, 42.76], [2.2, -4.7, 41.19], [-1.12, -6.62, 41.19], [-0.02, -4.7, 39.63], [-3.34, -6.62, 39.63], [1.09, -6.62, 37.84], [-2.23, -4.7, 37.84], [-1.15, -6.61, 36.07], [2.21, -4.71, 36.06], [-3.35, -6.63, 34.48], [-0.01, -4.71, 34.51], [1.08, -6.62, 32.96], [-2.22, -4.72, 32.9], [-1.03, -6.61, 31.21], [-1.15, -10.45, 50.88], [3.3, -6.62, 49.44], [-0.02, -8.53, 49.48], [1.11, -10.45, 47.91], [-2.25, -8.54, 47.88], [-1.11, -10.45, 46.34], [2.18, -8.54, 46.33], [-0.02, -8.53, 44.54], [3.3, -6.62, 44.54], [-2.23, -8.53, 42.76], [1.09, -10.45, 42.76], [2.2, -8.53, 41.19], [-1.12, -10.45, 41.19], [-0.02, -8.54, 39.63], [3.3, -6.62, 39.63], [1.09, -10.45, 37.84], [-2.23, -8.53, 37.84], [-1.13, -10.47, 36.05], [2.22, -8.54, 36.04], [3.3, -6.61, 34.46], [-0.03, -8.52, 34.52], [1.04, -10.43, 32.94], [-2.23, -8.51, 32.92], [-1.39, -10.36, 31.13]], "largest_force_eV_per_A": 0.04}, "notes_on_the_results": {"warnings": ["The interface has rearranged, moving an atom of K in KErTe₂ by 2.5 Å. The work includes that, and another search could end elsewhere."]}, "run_times": ["structure search with the learned potential PET-MAD and D3 (168 atoms): 193 s on 16 vCPUs (AMD EPYC).", "r²SCAN+rVV10 potentials and edges of a bulk crystal in our DFT code, 2 runs (4 atoms): 6 to 7 s each on 16 vCPUs (AMD EPYC).", "HSE06 band edges of a bulk crystal in our DFT code (4 atoms): 27 s on 16 vCPUs (AMD EPYC).", "HSE06 band edges of a bulk crystal in our DFT code (4 atoms): 6 s on 16 vCPUs (AMD EPYC).", "r²SCAN+rVV10 relaxation of a slab in our DFT code, 3 runs (72 to 168 atoms): 57 to 365 s each on 16 vCPUs (AMD EPYC).", "r²SCAN+rVV10 single point of a slab in our DFT code, 3 runs (72 to 168 atoms): 68 to 490 s each on 16 vCPUs (AMD EPYC, Intel Xeon)."]}